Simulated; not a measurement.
{"formula": "Zr6Al7", "space_group": "R-3m", "property": "plasma frequency and Fermi velocity", "method": {"name": "r²SCAN", "program": "The DFT code and BoltzTraP2 26.3.1", "known_error": "In our tests on 28 metals, its plasma frequencies missed the measured ones by 13% in the median and were mostly too high, most of all in the magnets Fe and FeSn, at 1.7 and 2.6 times the measured."}, "notes": ["BoltzTraP2 interpolated the bands from 663 irreducible k-points. The sums over the Fermi surface are at 300 K, without spin–orbit coupling. The plasma frequency is Drude's, unscreened. All electrons are taken to have one mean free path λ, which isn't calculated. Correlations that make electrons heavier are left out."], "values": {"plasma_frequency_eV": 2.27, "rms_fermi_velocity_1e5_m_per_s": 2.62, "resistivity_times_mean_free_path_1e-16_ohm_m2": 27.9, "lowest_plasma_frequency_eV": 2.11, "highest_plasma_frequency_eV": 2.56, "resistivity_times_mean_free_path_along_best_axis_1e-16_ohm_m2": 24.0, "resistivity_times_mean_free_path_along_worst_axis_1e-16_ohm_m2": 30.3}, "structure": {"cell": {"a": 5.375, "c": 29.244}, "sites": [["Zr", "6c", 0, 0, 0.1655], ["Zr", "6c", 0, 0, 0.3508], ["Zr", "6c", 0, 0, 0.455], ["Al", "3a", 0, 0, 0], ["Al", "18h", 0.1642, 0.8358, 0.7423]], "relaxed_in": "r²SCAN", "starting_structure": "a guess, made by putting other elements into another crystal's structure, and relaxing or resizing it with learned potentials"}, "ground_state": {"method": "r²SCAN", "program": "dft", "energy_above_hull_meV_per_atom": 0, "magnetic_order": "none"}, "notes_on_the_results": {"notes": ["The plasma frequency is 2.11 eV in the ab plane and 2.56 along c, with a root mean square of 2.27. On their own k-mesh, these sums have 0.54 states per eV and atom at the Fermi level.", "The resistivity times λ is 30.3 × 10⁻¹⁶ Ω m² in the ab plane and 24.0 along c, with a harmonic mean of 27.9."]}, "run_times": {"this_property": ["r²SCAN single point with band energies, 7 runs (13 atoms, 242 k-points): from 7 s (bands at 48 k-points) to 23 s (bands at 320 k-points) on 16 vCPUs (AMD EPYC), summing to 1.7 min.", "BoltzTraP2, band interpolation and Boltzmann transport, 4 runs (13 atoms, 6 bands): from 4 s (48 irreducible k-points) to 6 s (663 irreducible k-points) on 4 vCPUs (AMD EPYC), summing to 18 s.", "Together these used 29 vCPU-minutes."]}}